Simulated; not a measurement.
{"material": "P6₃/mmc BaAgP(10-10) on I-43d Th₃P₄(100)", "family": "junctions of semiconductors and insulators", "design": {"substrate": "Th3P4", "film": "BaAgP", "fit": 1}, "method": "One abrupt interface between two stoichiometric slabs in vacuum, at 0 K, with the film strained to the substrate. Indices are on the axes of each space group's standard setting. Each crystal was relaxed beforehand in r²SCAN+rVV10 in VASP. The learned potential PET-MAD ranked its faces and endings, and with D3 chose the arrangement, and but for magnetic metals and some other magnets set the film's thinning and inner displacements and each slab's far face, which DFT holds as they are. r²SCAN+rVV10 in our DFT code (PAW, 480 eV, dipole correction) relaxed up to 6 Å on each side of the interface, and the same atoms of each slab alone, for up to three pairs of endings. The values are those of the pair with the highest work of separation less the cost of its two cuts, which is the potential's less what the bare slabs gain in DFT. Band edges are those of the unstrained bulk crystals in HSE06, plus any spin–orbit shift from r²SCAN in VASP, lined up by the atoms' potentials in each slab's middle, and followed to the interface along any field there.", "check_against_measurements": {"summary": "The valence offsets were compared with published measurements on 103 pairs, whatever face was measured, and the conduction offsets on 40, many of them derived from measured gaps. They were 0.91 and 0.93 eV off (root mean square). Half of the valence offsets were within 0.38 eV, but 19 missed by over 1 eV, and the worst by 3.9 eV. Sorted afterwards, those with a face that is said to be made neutral by a partly filled plane, or with a warning of a field, did no better than predicting no change, and those with a gap of over 6 eV were about 1.2 eV off. The work and the dipole are unchecked. About a fifth of the library was added after this comparison: most of its magnets, ordered alloys and semimetals, every crystal of over 24 atoms, and those with Pr, Nd or a noble gas.", "properties": {"valence offset": {"bar": "missed, with a mean error in a change of 0.92 eV, against a bar of 0.35 and 1.76 for predicting no change", "least_change_taken_as_resolved": "0.95 eV"}, "conduction offset": {"bar": "missed, with a mean error in a change of 0.70 eV, against a bar of 0.35 and 1.42 for predicting no change", "least_change_taken_as_resolved": "0.95 eV"}}}, "warnings": ["Nothing tests how far the two crystals would react in time, or whether this interface could be grown. Other faces, endings or oxygen contents can give very different values."], "caution": "Some of these results are doubtful; see the notes after them.", "substrate": {"formula": "Th3P4", "space_group": "I-43d", "lattice_lengths_A": [8.649, 8.649, 8.649], "face": "(100)", "cells_in_the_ending": 1, "outer_planes_before_relaxing": "Th, P₂ at 0.7 Å, Th at 1.1 Å, P₂ at 1.5 Å (the cut goes through a plane of Th₂, and leaves it partly filled, with Th)", "on_the_relaxed_bare_face": "each element's outermost atom lies at a depth of 0.0 Å for Th and 0.2 Å for P", "hse06_gap_eV": 0.55, "r2scan_rvv10_gap_without_spin_orbit_coupling_eV": 0.49, "spin_orbit_coupling_included": true, "bare_ionisation_energy_eV": 3.92, "bare_electron_affinity_eV": 3.38}, "film": {"formula": "BaAgP", "space_group": "P6_3/mmc", "lattice_lengths_A": [4.484, 4.484, 8.865], "face": "(10-10)", "cells_in_the_ending": 1, "outer_planes_before_relaxing": "Ag, P at 1.3 Å, Ba₂ at 2.6 Å", "on_the_relaxed_bare_face": "each element's outermost atom lies at a depth of 0.0 Å for Ag, 1.0 Å for P and 2.3 Å for Ba", "note": "The lattice lengths are the unstrained crystal's, and the bare levels the strained film's.", "hse06_gap_eV": 0.73, "r2scan_rvv10_gap_without_spin_orbit_coupling_eV": 0.39, "spin_orbit_coupling_included": true, "bare_ionisation_energy_eV": 3.49, "bare_electron_affinity_eV": 2.75}, "fit": "2 cells of BaAgP(10-10) on 1 of Th₃P₄(100), with [1-210] along [001], in 74.8 Å² and 149 atoms; the film is strained by −2.4% and −3.5% in the plane and +2.0% along its normal", "values": {"valence_offset_eV": 0.8, "conduction_offset_eV": 0.99, "work_of_separation_J_per_m2": 1.33, "shortest_distance_across_A": 2.54, "interface_dipole_eV": 0.36, "alignment": "a broken gap (type III), with the lower conduction edge in Th₃P₄ and the higher valence edge in BaAgP"}, "standard_errors": {"valence_offset_eV": 0.2, "conduction_offset_eV": 0.2, "interface_dipole_eV": 0.2}, "definitions": {"valence_offset_eV": "The film's valence edge less the substrate's.", "conduction_offset_eV": "The film's conduction edge less the substrate's.", "work_of_separation_J_per_m2": "The energy to part the interface into two relaxed slabs, with the film still strained.", "shortest_distance_across_A": "The shortest distance between an atom of the substrate and one of the film.", "interface_dipole_eV": "How far joining raises the film's levels against the substrate's, from where a common vacuum level puts them.", "standard_errors": "Rough allowances for tied endings, a field in a slab, charge in r²SCAN's bands or a semimetal's gap on the k-mesh. They aren't statistical, and leave out the method's own error."}, "search": ["the learned potential PET-MAD, with D3's dispersion, relaxed 32 placings, and has a work of separation of 1.46 J/m² for this one", "Th₃P₄ ends, before relaxing and in one cell of its face, in Th, P₂ at 0.7 Å, Th at 1.1 Å, P₂ at 1.5 Å (the cut goes through a plane of Th₂, and leaves it partly filled, with Th)", "BaAgP ends, before relaxing and in one cell of its face, in Ag, P at 1.3 Å, Ba₂ at 2.6 Å"], "other_endings": [], "bonding": "shortest distance across 2.54 Å (Ag–P, the film's atom first); contacts within 1.17 times their covalent radii and 0.7 Å of both atoms' shortest: Ag–P 4.0 per nm² at 2.54–2.68 Å, P–Th 2.7 per nm² at 2.92–3.50 Å, Ag–Th 4.0 per nm² at 3.10–3.31 Å, Ba–P 5.3 per nm² at 3.47–3.59 Å, Ba–Th 1.3 per nm² at 4.14 Å", "structure": {"cell_A": [[8.649, 0.0, 0.0], [0.0, 8.649, 0.0], [0.0, 0.0, 61.44]], "symbols": "Th P P Th P P Th Th P P Th P P Th Th P P Th P P Th Th P P Th P P Th Th P P Th P P Th Th P P Th P P Th Th P P Th P P Th Th P P Th P P Th Th P P Th P P Th Th P P Th P P Th Th P P Th P P Th Ag P Ba Ba Ag P Ag P Ba Ba Ag P Ag P Ba Ba Ag P Ag P Ba Ba Ag P Ag P Ba Ba Ag P Ag P Ba Ba P Ag Ag P Ba Ba Ag P Ag P Ba Ba Ag P Ag P Ba Ba Ag P Ag P Ba Ba Ag P Ag P Ba Ba Ag P Ag P Ba Ba P Ag", "substrate_atoms": 77, "positions_from_the_learned_potential_A": [[4.01, 1.07, 6.67], [1.47, 1.74, 7.03], [3.3, 7.07, 6.83], [2.15, 4.5, 7.63], [8.04, 4.97, 7.91], [4.91, 3.61, 7.74], [7.56, 2.2, 8.53], [5.56, 6.39, 8.49], [7.95, 8.01, 9.15], [4.98, 0.6, 9.2], [2.08, 8.62, 9.54], [1.49, 2.85, 10.04], [2.86, 5.87, 10.03], [8.64, 5.42, 10.7], [4.31, 3.22, 10.67], [5.81, 5.82, 11.31], [7.16, 2.82, 11.31], [6.49, 8.65, 11.73], [3.65, 0.68, 12.15], [0.68, 7.97, 12.15], [3.24, 6.49, 12.83], [1.08, 2.16, 12.83], [3.65, 3.65, 13.5], [0.68, 5.0, 13.5], [6.49, 4.32, 13.91], [5.81, 7.17, 14.31], [7.17, 1.48, 14.31], [4.32, 1.08, 14.99], [0.0, 7.57, 14.99], [1.48, 1.48, 15.67], [2.84, 7.17, 15.67], [2.16, 4.32, 16.07], [7.97, 5.0, 16.47], [5.0, 3.65, 16.47], [7.57, 2.16, 17.15], [5.41, 6.49, 17.15], [7.97, 7.97, 17.83], [5.0, 0.68, 17.83], [2.16, 0.0, 18.23], [1.48, 2.84, 18.63], [2.84, 5.81, 18.63], [0.0, 5.41, 19.31], [4.32, 3.24, 19.31], [5.81, 5.81, 19.99], [7.17, 2.84, 19.99], [6.49, 0.0, 20.39], [3.65, 0.68, 20.8], [0.68, 7.97, 20.8], [3.24, 6.49, 21.48], [1.08, 2.16, 21.48], [3.65, 3.65, 22.15], [0.68, 5.0, 22.15], [6.49, 4.32, 22.56], [5.81, 7.17, 22.96], [7.17, 1.48, 22.96], [4.32, 1.08, 23.64], [0.0, 7.57, 23.64], [1.48, 1.48, 24.32], [2.84, 7.17, 24.32], [2.16, 4.33, 24.73], [8.01, 5.0, 25.17], [4.97, 3.64, 25.19], [7.58, 2.16, 25.76], [5.41, 6.47, 25.72], [7.98, 8.0, 26.44], [4.91, 0.69, 26.42], [2.15, 8.62, 26.94], [1.52, 2.86, 27.27], [2.83, 5.88, 27.4], [0.03, 5.46, 28.0], [4.37, 3.36, 28.03], [5.87, 5.86, 28.41], [7.07, 2.59, 28.57], [6.16, 8.57, 28.8], [3.59, 1.05, 29.76], [0.23, 7.91, 29.69], [0.86, 1.97, 29.79], [0.61, 0.5, 54.77], [2.77, 0.5, 53.71], [0.61, 6.94, 52.42], [0.61, 2.72, 52.42], [7.1, 0.5, 51.11], [7.1, 4.83, 51.13], [0.61, 4.83, 49.76], [0.61, 0.51, 49.81], [2.77, 6.99, 48.47], [2.77, 2.67, 48.47], [0.61, 0.5, 47.15], [0.61, 4.83, 47.16], [2.77, 4.83, 45.83], [2.77, 0.5, 45.82], [0.61, 6.99, 44.51], [0.61, 2.67, 44.51], [7.09, 0.5, 43.19], [7.09, 4.83, 43.2], [0.61, 4.83, 41.87], [0.61, 0.5, 41.86], [2.77, 6.99, 40.55], [2.77, 2.67, 40.55], [0.61, 0.5, 39.23], [0.61, 4.83, 39.24], [2.77, 4.83, 37.91], [2.77, 0.5, 37.9], [0.61, 6.99, 36.59], [0.61, 2.67, 36.59], [7.12, 0.43, 35.31], [7.1, 4.86, 35.24], [0.66, 4.89, 33.91], [0.61, 0.58, 33.92], [2.75, 7.43, 32.12], [2.96, 2.7, 32.75], [0.56, 4.48, 31.3], [2.66, 5.01, 29.96], [4.94, 0.5, 54.77], [7.09, 0.5, 53.71], [4.94, 6.94, 52.42], [4.93, 2.72, 52.42], [2.77, 0.5, 51.11], [2.77, 4.83, 51.13], [4.94, 4.83, 49.76], [4.93, 0.51, 49.81], [7.09, 6.99, 48.47], [7.09, 2.67, 48.47], [4.93, 0.5, 47.15], [4.93, 4.83, 47.16], [7.09, 4.83, 45.83], [7.09, 0.5, 45.82], [4.93, 6.99, 44.51], [4.93, 2.67, 44.51], [2.77, 0.5, 43.19], [2.77, 4.83, 43.2], [4.93, 4.83, 41.87], [4.93, 0.5, 41.86], [7.09, 6.99, 40.55], [7.09, 2.67, 40.55], [4.93, 0.5, 39.23], [4.93, 4.83, 39.24], [7.09, 4.83, 37.91], [7.09, 0.5, 37.9], [4.93, 6.99, 36.59], [4.93, 2.67, 36.59], [2.77, 0.43, 35.25], [2.75, 4.82, 35.32], [4.88, 5.04, 34.01], [4.95, 0.41, 33.99], [7.2, 7.04, 32.48], [6.95, 2.62, 32.85], [4.75, 4.97, 31.49], [6.84, 4.44, 30.29]], "relaxed_positions_A": [[4.01, 1.07, 6.67], [1.47, 1.74, 7.03], [3.3, 7.07, 6.83], [2.15, 4.5, 7.63], [8.04, 4.97, 7.91], [4.91, 3.61, 7.74], [7.56, 2.2, 8.53], [5.56, 6.39, 8.49], [7.95, 8.01, 9.15], [4.98, 0.6, 9.2], [2.08, 8.62, 9.54], [1.49, 2.85, 10.04], [2.86, 5.87, 10.03], [8.64, 5.42, 10.7], [4.31, 3.22, 10.67], [5.81, 5.82, 11.31], [7.16, 2.82, 11.31], [6.49, 8.65, 11.73], [3.65, 0.68, 12.15], [0.68, 7.97, 12.15], [3.24, 6.49, 12.83], [1.08, 2.16, 12.83], [3.65, 3.65, 13.5], [0.68, 5.0, 13.5], [6.49, 4.32, 13.91], [5.81, 7.17, 14.31], [7.17, 1.48, 14.31], [4.32, 1.08, 14.99], [0.0, 7.57, 14.99], [1.48, 1.48, 15.67], [2.84, 7.17, 15.67], [2.16, 4.32, 16.07], [7.97, 5.0, 16.47], [5.0, 3.65, 16.47], [7.57, 2.16, 17.15], [5.41, 6.49, 17.15], [7.97, 7.97, 17.83], [5.0, 0.68, 17.83], [2.16, 0.0, 18.23], [1.48, 2.84, 18.63], [2.84, 5.81, 18.63], [0.0, 5.41, 19.31], [4.32, 3.24, 19.31], [5.81, 5.81, 19.99], [7.17, 2.84, 19.99], [6.49, 0.0, 20.39], [3.65, 0.68, 20.8], [0.68, 7.97, 20.8], [3.24, 6.49, 21.48], [1.08, 2.16, 21.48], [3.65, 3.65, 22.15], [0.68, 5.0, 22.15], [6.49, 4.32, 22.56], [5.81, 7.17, 22.96], [7.17, 1.48, 22.96], [4.32, 1.08, 23.64], [0.0, 7.57, 23.64], [1.48, 1.48, 24.32], [2.84, 7.17, 24.32], [2.16, 4.32, 24.72], [8.01, 5.0, 25.14], [4.99, 3.61, 25.15], [7.58, 2.15, 25.8], [5.41, 6.46, 25.73], [7.98, 7.99, 26.45], [4.91, 0.68, 26.44], [2.16, 8.6, 26.93], [1.51, 2.84, 27.26], [2.85, 5.85, 27.39], [0.04, 5.43, 27.99], [4.36, 3.33, 28.02], [5.91, 5.81, 28.37], [7.08, 2.59, 28.65], [6.18, 8.53, 28.83], [3.58, 1.03, 29.72], [0.26, 7.93, 29.65], [0.89, 1.98, 29.86], [0.62, 0.54, 54.79], [2.77, 0.54, 53.73], [0.62, 6.97, 52.44], [0.61, 2.75, 52.44], [7.1, 0.53, 51.13], [7.1, 4.87, 51.15], [0.62, 4.86, 49.78], [0.61, 0.54, 49.83], [2.77, 7.02, 48.49], [2.77, 2.7, 48.49], [0.61, 0.54, 47.17], [0.61, 4.86, 47.18], [2.77, 4.86, 45.85], [2.77, 0.54, 45.84], [0.61, 7.02, 44.53], [0.61, 2.7, 44.53], [7.1, 0.54, 43.21], [7.1, 4.86, 43.22], [0.61, 4.86, 41.89], [0.61, 0.54, 41.88], [2.77, 7.02, 40.57], [2.77, 2.7, 40.57], [0.61, 0.54, 39.25], [0.61, 4.86, 39.26], [2.77, 4.86, 37.93], [2.77, 0.54, 37.92], [0.61, 7.02, 36.61], [0.61, 2.7, 36.61], [7.13, 0.49, 35.33], [7.11, 4.88, 35.25], [0.67, 4.88, 33.92], [0.62, 0.64, 33.92], [2.73, 7.42, 32.21], [2.99, 2.73, 32.76], [0.58, 4.5, 31.31], [2.68, 5.09, 29.95], [4.94, 0.54, 54.79], [7.1, 0.54, 53.73], [4.94, 6.97, 52.44], [4.94, 2.75, 52.44], [2.78, 0.53, 51.13], [2.78, 4.87, 51.15], [4.94, 4.86, 49.78], [4.94, 0.54, 49.83], [7.1, 7.02, 48.49], [7.1, 2.7, 48.49], [4.94, 0.54, 47.17], [4.94, 4.86, 47.18], [7.1, 4.86, 45.85], [7.1, 0.54, 45.84], [4.94, 7.02, 44.53], [4.94, 2.7, 44.53], [2.77, 0.54, 43.21], [2.77, 4.86, 43.22], [4.94, 4.86, 41.89], [4.94, 0.54, 41.88], [7.1, 7.02, 40.57], [7.1, 2.7, 40.57], [4.94, 0.54, 39.25], [4.94, 4.86, 39.26], [7.1, 4.86, 37.93], [7.1, 0.54, 37.92], [4.94, 7.02, 36.61], [4.94, 2.7, 36.61], [2.77, 0.49, 35.28], [2.75, 4.84, 35.32], [4.88, 5.04, 34.02], [4.96, 0.42, 34.0], [7.21, 7.05, 32.56], [6.96, 2.65, 32.87], [4.76, 5.08, 31.5], [6.85, 4.48, 30.33]], "largest_force_eV_per_A": 0.073}, "notes_on_the_results": {"warnings": ["Th₃P₄'s bare levels, and so the dipole, are those of its partly filled plane, and may be far from a real surface's. So may the line-up, where the crystals hardly bond.", "In the slab of BaAgP, the elements' potentials have shifted from the bulk's by amounts that differ by 0.30 eV, and their mean places its edges.", "In r²SCAN's narrower gaps the two crystals' bands overlap, so charge that passes between them may make the offsets too small."]}, "run_times": ["structure search with the learned potential PET-MAD and D3 (149 atoms): 231 s on 16 vCPUs (AMD EPYC).", "r²SCAN+rVV10 potentials and edges of a bulk crystal in our DFT code, 2 runs (6 to 14 atoms): 8 to 12 s each on 16 vCPUs (AMD EPYC).", "HSE06 band edges of a bulk crystal in our DFT code, 2 runs (6 to 14 atoms): 8 to 38 s each on 16 vCPUs (AMD EPYC).", "r²SCAN+rVV10 relaxation of a slab in our DFT code, 3 runs (72 to 149 atoms): 40 to 358 s each on 16 vCPUs (AMD EPYC).", "r²SCAN+rVV10 single point of a slab in our DFT code (149 atoms): 256 s on 60 vCPUs (Intel Xeon).", "r²SCAN+rVV10 single point of a slab in our DFT code, 2 runs (72 to 77 atoms): 54 to 206 s each on 16 vCPUs (AMD EPYC, Intel Xeon)."]}